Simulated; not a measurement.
{"formula": "Ca2Mn12P7", "space_group": "P-6", "property": "Bader charges", "method": {"name": "r²SCAN, with Bader's analysis of the density", "program": "our DFT code", "known_error": "In our tests on over 100 crystals, our DFT code's and VASP's mean charges of an element differed by 0.01 e in the median, and by about 0.3 e at most, in perchlorates, where our DFT code's match a calculation with all the electrons."}, "notes": ["Sites are numbered by element in the order of the structure's list, and are given only where an element's atoms differ by 0.05 e or more.", "A Bader charge is not an oxidation state: in a salt it's usually smaller, and in an alloy it also counts how the atoms share the space.", "Our own script averages the atoms' charges, and gives any maximum of the density on a bond between two like atoms of a non-metal or metalloid to those atoms.", "Electrons between the atoms, as in an electride, count as an atom's unless the density has a maximum there.", "The remaining notes are on the crystal's structure and ground state.", "r²SCAN can give a metal moments that are too large, or that the real one lacks, and can choose the wrong order.", "r²SCAN's large moments on Mn made several metals' volumes over 5% too large in our tests."], "values": {"mean_charges_e": {"Ca": 1.36, "Mn": 0.61, "P": -1.43}, "charges_of_unlike_sites_e": {"Mn1": 0.55, "Mn2": 0.54, "Mn3": 0.52, "Mn4": 0.82, "P1": -1.35, "P2": -1.43, "P3": -1.45}, "mean_basin_volumes_Å3": {"Ca": 12.4, "Mn": 11.8, "P": 19.6}}, "structure": {"cell": {"a": 9.575, "c": 3.826}, "sites": [["Ca", "1a", 0, 0, 0], ["Ca", "1d", "1/3", "2/3", 0.5], ["Mn", "3j", 0.091, 0.3806, 0], ["Mn", "3j", 0.3872, 0.215, 0], ["Mn", "3k", 0.0524, 0.7654, 0.5], ["Mn", "3k", 0.5403, 0.1057, 0.5], ["P", "1e", "2/3", "1/3", 0], ["P", "3j", 0.0834, 0.6291, 0], ["P", "3k", 0.2531, 0.0439, 0.5]], "relaxed_in": "r²SCAN", "starting_structure": "a guess, made by putting other elements into another crystal's structure, and relaxing or resizing it with learned potentials"}, "ground_state": {"method": "r²SCAN", "program": "our DFT code", "energy_above_hull_meV_per_atom": 27, "magnetic_order": "ferrimagnetic"}, "run_times": {"this_property": ["Our DFT code, r²SCAN single point with Bader charges (21 atoms, 351 k-points, spin-polarised): 1.7 min on 16 vCPUs (AMD EPYC)."]}}